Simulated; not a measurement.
{"property": "how strain changes a point defect's energies", "host": "4H-SiC", "formula": "SiC", "defect": "F on a site of C paired with N on a site of C", "symbol": "F_C–N_C", "method": "Plane-wave PAW DFT, in a supercell of 400 sites with one k-point at Γ, Gaussian smearing of 0.01 eV and no symmetry, at 0 K and without vibrations, dispersion or spin–orbit coupling. Each charge starts from its own lowest site, structure and spin, which a search of many sites, rebonded shapes and random moves had found in r²SCAN and HSE06, without strain and with an older build. HSE06 relaxed the atoms to 0.005 eV/Å without strain, and to 0.01 at each strain of the series. DD-r²SCAN and r²SCAN each moved the atoms again, without strain. Each method has its own lattice and elastic constants, and its cutoff's middle is 510 eV in HSE06, 570 eV in DD-r²SCAN and 570 eV in r²SCAN. DD-r²SCAN is a dielectric-dependent global hybrid on r²SCAN, whose 15.1% of exact exchange is the inverse of r²SCAN's optical permittivity. G₀W₀ gives only the slope of the host's gap, on r²SCAN's orbitals and lattice and among 6×6×2 k-points. Each relaxed cell was searched for lower electronic states, with an open shell's net spin held. A strained one starts from the unstrained structure and magnetic order, so another form may come lower under strain. Dipoles come from the stress less the perfect supercell's, averaged over the defect's own symmetry. Charged formation energies have Kumagai and Oba's correction, with r²SCAN's static permittivity and its slope in the strain. Their dipoles take the band edge's own slope, in place of the program's estimated offset.", "known_error": "Against measurements, and as a share of their mean size, HSE06 missed the volumes of 12 dopants in Si, Ge, GaAs and diamond by 20% on average, the pressure shifts of 16 levels in Si, Ge, GaAs and InP by 19%, and the traceless dipoles of 6 defects in Si and diamond by 26%, with every clear sign right. Most of those levels' shifts are largely the band's own. No other host was checked, and so no oxide or nitride.", "definitions": "Strain and stress are positive in tension. The conventional cell's a lies along x and its b in the plane of x and y, and tensors are listed as xx, yy, zz, yz, xz and xy. The elastic dipole is minus the formation energy's slope in the strain, with the atoms' chemical potentials fixed. The relaxation volume is that energy's slope in the pressure, where 1 Å³ is 6.24 meV/GPa. It's the crystal's change of volume at a fixed number of sites. An atom's listed neighbours are only its nearest, and may leave out bonds that are over about a tenth longer. A charged defect's values depend on where its electrons go, and have the Fermi level tied to the valence band's top unless they name the conduction band. Where a strain splits either edge, dipoles and slopes take its mean, while the series takes the highest valence state and the lowest conduction one. Under biaxial strain the crystal is a film on the named plane with a free face, and under uniaxial stress a bar along the named direction with free sides, both by linear elasticity. Slopes are for the printed orientation under each equivalent plane or direction. The series takes at each sign the one that lowers the energy most, as if the defect could turn. Each charge is oriented and turned by itself, so the difference of two charges' printed slopes needn't be a level's. The values hold only for the printed form and its copies under the host's symmetry. Any form on an unlike site or along an unlike bond (basal instead of along c, or the reverse) wasn't strained, though it can lie close in energy and have slopes of the other sign.", "notes": ["At the charge +2: In the search this pair lay above its separated parts at every Fermi level, so it isn't bound, and would last only while they can't move.", "By the search it can also take the charge +4, at which it wasn't strained.", "At a biaxial strain of -2% in HSE06, the charge -1 may have changed its form, as an atom moved 0.24 Å and its energy is 129 meV lower than the stresses account for.", "At a uniaxial strain of -1% in HSE06, the charge -1 may have changed its form, as an atom moved 0.22 Å and its energy is 44 meV lower than the stresses account for."], "host_crystal": {"space_group": "P6_3mc", "a_b_c_Å": {"HSE06": [3.073, 3.073, 10.056], "DD-r²SCAN": [3.069, 3.069, 10.048], "r²SCAN": [3.078, 3.078, 10.077]}, "volume_per_atom_Å3": {"HSE06": 10.28, "DD-r²SCAN": 10.25, "r²SCAN": 10.33}, "bulk_modulus_GPa": {"HSE06": 232, "DD-r²SCAN": 235, "r²SCAN": 227}, "elastic_constants_in_HSE06_GPa": {"C11": 528, "C12": 115, "C13": 57, "C33": 577, "C44": 171, "C66": 207}, "band_gap_eV": {"HSE06": 3.15, "DD-r²SCAN": 3.51, "r²SCAN": 2.61}, "gap_under_pressure_meV_per_GPa": {"HSE06": 2.3, "DD-r²SCAN": 3.0, "r²SCAN": 2.3, "G₀W₀": 4.4}, "dipole_to_add_per_unit_charge_for_the_conduction_band_in_HSE06_eV": [-2.6, -2.6, 6.8, 0.0, 0.0, 0.0]}, "states": [{"charge": 2, "net_spin_μB": 0, "structure_in_HSE06": {"point_group_within_0.1_Å": "1", "in_words": "One F lies between the sites, with 2 Si at 1.79 to 1.80 Å. One N has 4 Si at 1.87 to 1.89 Å, and lies on a site of C, which in the perfect crystal has 4 neighbours at a mean 1.88 Å. A site of C, which in the perfect crystal has 4 neighbours at a mean 1.88 Å, is empty, with 2 Si at 1.88 to 1.92 Å and 2 Si at 2.13 to 2.23 Å from its middle. The host's other largest moves are Si by 0.36 Å.", "nearest_atoms_Å": ["F -0.38 0.84 -1.22", "N 0.21 -1.32 1.91", "Si -1.59 1.50 -0.06", "Si 0.10 0.53 -2.92", "Si 0.34 -1.25 0.04", "Si 0.20 0.48 2.47", "Si 1.76 -2.21 2.50", "Si -1.37 -2.20 2.48", "Si 1.79 1.23 0.04"]}, "Bader_charges_and_volumes_in_HSE06": "F -1.00 e and 10.0 Å³; N -2.39 e and 14.3 Å³; the perfect host's C -2.87 e and 16.3 Å³; the perfect host's Si +2.87 e and 4.3 Å³", "elastic_dipole_eV": {"HSE06": [7.0, -1.8, 1.6, -3.5, 4.5, -9.2], "DD-r²SCAN": [7.3, -2.0, 1.5, -3.6, 4.8, -9.5], "r²SCAN": [7.7, -0.9, 2.1, -3.5, 4.5, -8.9]}, "relaxation_volume_Å3": {"HSE06": 1.5, "DD-r²SCAN": 1.5, "r²SCAN": 2.1}, "relaxation_volume_with_the_Fermi_level_at_the_conduction_band_Å3": {"HSE06": 2.3, "DD-r²SCAN": 2.5, "r²SCAN": 2.8}, "slopes_of_the_formation_energy": {"meV_per_%_of_biaxial_strain": {"(0 0 1)": {"HSE06": -49, "DD-r²SCAN": -50, "r²SCAN": -64}}, "meV_per_%_of_strain_under_uniaxial_stress": {"[1 0 0]": {"HSE06": -73, "DD-r²SCAN": -75, "r²SCAN": -77}, "[1 1 0]": {"HSE06": 103, "DD-r²SCAN": 107, "r²SCAN": 93}, "[0 1 0]": {"HSE06": -88, "DD-r²SCAN": -91, "r²SCAN": -92}}}}, {"charge": 0, "net_spin_μB": 0, "structure_in_HSE06": {"point_group_within_0.1_Å": "1", "in_words": "One F lies between the sites, with 1 Si at 1.63 Å. One N has 3 Si at 1.73 to 1.80 Å, and lies 0.42 Å from a site of C, which in the perfect crystal has 4 neighbours at a mean 1.88 Å. One Si has 1 F at 1.63 Å and 2 C at 1.83 Å, and lies 0.74 Å from a site of Si, which in the perfect crystal has 4 neighbours at a mean 1.89 Å. A site of C, which in the perfect crystal has 4 neighbours at a mean 1.88 Å, is empty, with 4 Si at 1.77 to 1.93 Å from its middle.", "nearest_atoms_Å": ["Si 0.53 -0.43 -1.08", "F -0.04 0.56 0.09", "N 0.53 -0.53 1.97", "Si 0.51 -2.24 2.25", "Si 2.02 0.37 2.23", "Si -0.99 0.38 2.26", "C 2.16 0.42 -1.11", "C 0.51 -2.26 -1.02", "Si -2.60 -0.32 -0.32", "Si -1.17 2.13 -0.27", "Si -0.85 0.30 -2.89"]}, "Bader_charges_and_volumes_in_HSE06": "F -0.99 e and 9.2 Å³; N -2.35 e and 14.2 Å³; Si +2.07 e and 7.1 Å³", "elastic_dipole_eV": {"HSE06": [4.4, -6.1, 24.4, 0.5, -6.2, -6.6], "DD-r²SCAN": [4.6, -6.2, 24.9, 0.5, -6.4, -6.6], "r²SCAN": [4.7, -5.2, 24.1, 0.5, -5.9, -6.0]}, "relaxation_volume_Å3": {"HSE06": 5.3, "DD-r²SCAN": 5.4, "r²SCAN": 5.6}, "slopes_of_the_formation_energy": {"meV_per_%_of_biaxial_strain": {"(0 0 1)": {"HSE06": 65, "DD-r²SCAN": 61, "r²SCAN": 48}}, "meV_per_%_of_strain_under_uniaxial_stress": {"[1 0 0]": {"HSE06": -37, "DD-r²SCAN": -40, "r²SCAN": -40}, "[1 1 0]": {"HSE06": 127, "DD-r²SCAN": 125, "r²SCAN": 111}, "[0 1 0]": {"HSE06": -12, "DD-r²SCAN": -11, "r²SCAN": -13}}}}, {"charge": -1, "net_spin_μB": 1, "structure_in_HSE06": {"point_group_within_0.04_Å": "1", "in_words": "One F lies between the sites, with 1 Si at 1.63 Å. One N has 3 Si at 1.73 to 1.80 Å, and lies 0.43 Å from a site of C, which in the perfect crystal has 4 neighbours at a mean 1.88 Å. One Si has 1 F at 1.63 Å, 2 C at 1.84 to 1.86 Å and 1 Si at 2.34 Å, and lies 0.71 Å from a site of Si, which in the perfect crystal has 4 neighbours at a mean 1.89 Å. A site of C, which in the perfect crystal has 4 neighbours at a mean 1.88 Å, is empty, with 4 Si at 1.74 to 1.86 Å from its middle. The largest moments, in μB, are 0.21 on Si, 0.16 on Si and 0.11 on Si.", "nearest_atoms_Å": ["Si 0.50 -0.43 -1.06", "F 0.00 0.59 0.10", "N 0.53 -0.55 1.95", "Si 0.51 -2.26 2.23", "Si 2.01 0.35 2.21", "Si -0.90 0.37 -2.76", "Si -1.00 0.37 2.21", "Si -2.56 -0.44 -0.40", "C 0.50 -2.27 -1.01", "Si -1.11 2.16 -0.42", "C 2.15 0.41 -1.11"]}, "Bader_charges_and_volumes_in_HSE06": "F -0.99 e and 9.0 Å³; N -2.35 e and 14.2 Å³; Si +1.84 e and 7.7 Å³", "elastic_dipole_eV": {"HSE06": [4.1, 1.0, 20.9, -1.6, -4.2, -1.9], "DD-r²SCAN": [4.3, 0.8, 21.4, -1.8, -4.4, -1.8], "r²SCAN": [4.4, 0.7, 21.2, -1.7, -4.2, -1.8]}, "relaxation_volume_Å3": {"HSE06": 6.0, "DD-r²SCAN": 6.1, "r²SCAN": 6.3}, "relaxation_volume_with_the_Fermi_level_at_the_conduction_band_Å3": {"HSE06": 5.7, "DD-r²SCAN": 5.6, "r²SCAN": 5.9}, "slopes_of_the_formation_energy": {"meV_per_%_of_biaxial_strain": {"(0 0 1)": {"HSE06": -10, "DD-r²SCAN": -12, "r²SCAN": -14}}, "meV_per_%_of_strain_under_uniaxial_stress": {"[1 0 0]": {"HSE06": -23, "DD-r²SCAN": -26, "r²SCAN": -27}, "[1 1 0]": {"HSE06": 25, "DD-r²SCAN": 24, "r²SCAN": 24}, "[0 1 0]": {"HSE06": -15, "DD-r²SCAN": -13, "r²SCAN": -13}}}}], "levels": [{"transition": "(+2/0)", "above_the_valence_band_eV": {"HSE06": 2.24, "DD-r²SCAN": 2.37, "r²SCAN": 1.81}, "growth_of_its_distance_from_the_valence_band_meV_per_GPa": {"HSE06": 12, "DD-r²SCAN": 12, "r²SCAN": 11}, "growth_of_its_distance_from_the_conduction_band_meV_per_GPa": {"HSE06": -9, "DD-r²SCAN": -9, "r²SCAN": -9}}, {"transition": "(0/-1)", "above_the_valence_band_eV": {"HSE06": 3.07, "DD-r²SCAN": 3.16, "r²SCAN": 2.58}, "growth_of_its_distance_from_the_valence_band_meV_per_GPa": {"HSE06": 5, "DD-r²SCAN": 4, "r²SCAN": 4}, "growth_of_its_distance_from_the_conduction_band_meV_per_GPa": {"HSE06": -2, "DD-r²SCAN": -1, "r²SCAN": -2}}], "agreement_of_the_methods": "Each of the defect's volumes and slopes has 3 methods. Of the 20 that aren't close to zero, they agree on every sign, and their range is a median 11% of the largest size. They agree on the order of the charges' volumes.", "series_in_HSE06": {"hydrostatic_pressure": {"volume_change_%": [-1.5, 0.0, 1.5], "pressure_GPa": [3.6, 0.0, -3.38], "band_gap_eV": [3.153, 3.146, 3.138], "charge_+2": {"change_in_formation_energy_meV": [33, 0, -36], "the_same_at_the_conduction_band_meV": [47, 0, -52], "mean_distance_from_F_to_its_2_nearest_Si_Å": [1.788, 1.795, 1.801], "mean_distance_from_N_to_its_4_nearest_Si_Å": [1.876, 1.885, 1.895]}, "charge_0": {"change_in_formation_energy_meV": [113, 0, -117], "mean_distance_from_F_to_its_1_nearest_Si_Å": [1.626, 1.627, 1.628], "mean_distance_from_N_to_its_3_nearest_Si_Å": [1.758, 1.764, 1.77]}, "charge_-1": {"change_in_formation_energy_meV": [128, 0, -134], "mean_distance_from_F_to_its_1_nearest_Si_Å": [1.627, 1.627, 1.626], "mean_distance_from_N_to_its_3_nearest_Si_Å": [1.758, 1.764, 1.769]}, "(+2/0)_above_the_valence_band_eV": [2.277, 2.237, 2.197], "(0/-1)_above_the_valence_band_eV": [3.082, 3.068, 3.05]}, "biaxial_strain_on_(0 0 1)": {"strain_%": [-2.0, -1.0, 0.0, 1.0, 2.0], "stress_GPa": [-13.7, -6.58, 0.0, 6.06, 11.62], "volume_change_per_unit_strain": 1.8, "band_gap_eV": [2.986, 3.073, 3.146, 3.145, 3.042], "rise_of_the_valence_top_beyond_its_mean_slope_meV": [13, 3, 0, 64, 161], "charge_+2": {"change_in_formation_energy_meV": [40, 37, 0, 55, 139], "the_same_at_the_conduction_band_meV": [-281, -110, 0, 53, -69], "mean_distance_from_F_to_its_2_nearest_Si_Å": [1.797, 1.793, 1.795, 1.799, 1.805], "mean_distance_from_N_to_its_4_nearest_Si_Å": [1.859, 1.872, 1.885, 1.899, 1.913]}, "charge_0": {"change_in_formation_energy_meV": [-196, -82, 0, 48, 60], "mean_distance_from_F_to_its_1_nearest_Si_Å": [1.612, 1.619, 1.627, 1.637, 1.652], "mean_distance_from_N_to_its_3_nearest_Si_Å": [1.736, 1.75, 1.764, 1.778, 1.795]}, "charge_-1": {"change_in_formation_energy_meV": [-265, -15, 0, -92, -255], "mean_distance_from_F_to_its_1_nearest_Si_Å": [1.624, 1.625, 1.627, 1.629, 1.632], "mean_distance_from_N_to_its_3_nearest_Si_Å": [1.733, 1.751, 1.764, 1.776, 1.789]}, "(+2/0)_above_the_valence_band_eV": [2.119, 2.178, 2.237, 2.234, 2.198], "(0/-1)_above_the_valence_band_eV": [2.999, 3.134, 3.068, 2.927, 2.752], "notes": ["At -2% and -1%, (0/-1) lies in the conduction band, so the charge -1 isn't stable in the gap there, though the supercell holds it."]}, "uniaxial_stress_along_[1 0 0]_unless_another_is_named": {"strain_%": [-1.0, 0.0, 1.0], "stress_GPa": [-5.12, 0.0, 4.87], "volume_change_per_unit_strain": 0.71, "band_gap_eV": [3.04, 3.146, 3.069], "rise_of_the_valence_top_beyond_its_mean_slope_meV": [55, 0, 50], "charge_+2": {"direction": ["[1 1 0]", null, "[0 1 0]"], "change_in_formation_energy_meV": [-5, 0, 3], "the_same_at_the_conduction_band_meV": [-217, 0, -151], "mean_distance_from_F_to_its_2_nearest_Si_Å": [1.795, 1.795, 1.798], "mean_distance_from_N_to_its_4_nearest_Si_Å": [1.881, 1.885, 1.891]}, "charge_0": {"direction": ["[1 1 0]", null, "[1 0 0]"], "change_in_formation_energy_meV": [-145, 0, -40], "mean_distance_from_F_to_its_1_nearest_Si_Å": [1.617, 1.627, 1.626], "mean_distance_from_N_to_its_3_nearest_Si_Å": [1.757, 1.764, 1.769]}, "charge_-1": {"direction": ["[1 1 0]", null, "[1 0 0]"], "change_in_formation_energy_meV": [-216, 0, -87], "mean_distance_from_F_to_its_1_nearest_Si_Å": [1.629, 1.627, 1.628], "mean_distance_from_N_to_its_3_nearest_Si_Å": [1.754, 1.764, 1.769]}, "(+2/0)_above_the_valence_band_eV": [2.167, 2.237, 2.216], "(0/-1)_above_the_valence_band_eV": [2.997, 3.068, 3.021]}}, "run_times": ["HSE06 relaxation and search for lower states of the perfect supercell, in the DFT code (400 atoms): 40 s on one H200.", "HSE06 relaxation and search for lower states, in the DFT code, 4 runs (400 atoms): 47 to 69 s each on one H100.", "HSE06 relaxations and searches for lower states under strain of the perfect supercell, in the DFT code, 3 runs (400 atoms): 72 to 78 s each on one H200.", "HSE06 relaxations and searches for lower states under strain of the perfect supercell, in the DFT code, 2 runs (400 atoms): 73 to 140 s each on one H100.", "HSE06 relaxations and searches for lower states under strain, in the DFT code, 3 runs (400 atoms): 320 to 418 s each on one H100.", "DD-r²SCAN relaxation and search for lower states of the perfect supercell, in the DFT code (400 atoms): 55 s on one H200.", "DD-r²SCAN relaxation and search for lower states, in the DFT code, 3 runs (400 atoms): 59 to 76 s each on one H100.", "r²SCAN relaxation and search for lower states of the perfect supercell, in the DFT code (400 atoms): 135 s on 16 vCPUs (AMD EPYC).", "r²SCAN relaxation and search for lower states, in the DFT code, 3 runs (400 atoms): 232 to 648 s each on 16 vCPUs (AMD EPYC, Intel Xeon)."]}